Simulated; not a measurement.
{"formula": "Ca3AgGa3Sn2", "space_group": "P-62m", "property": "orbital make-up of the electronic states", "method": {"name": "r²SCAN, with Löwdin's projections of the states", "program": "our DFT code", "known_error": "In our tests on 61 crystals, our DFT code and VASP agreed within 0.05 eV on a centre and 1 point on a share nine times in ten, but another choice of orbitals often changes a share by 10 to 60% of itself, and typically moves a centre by 0.1 eV, or by 0.3 for an early metal's d and 0.7 for a metal's p."}, "notes": ["Our DFT code projects the states on free atoms' orbitals, made orthogonal by Löwdin's method, and our own script averages over energy, so counts and shares are approximate.", "A shell's centre is the mean energy of the middle 80% of its filled states, over all its element's atoms, and its marks are the means around their 10% and 90% points. Its count includes its share of the bonds, so a formally empty shell has one too.", "Energies are from the Fermi level, and states are counted down to −12 eV, or −17 for Ga 4s, Ga 4p, Sn 5s and Sn 5p. A shell may have gaps between its marks, so its centre is a mean and needn't be a level. Weight in a distant band can pull a mark far out, and the centre too.", "Densities of states are of both spins, and are converged to about 5%, except beside narrow peaks and in dips. Those at the Fermi level are averaged over about 0.1 eV, so beside a steep edge they take in its tail.", "The rest of the states lies in shells that aren't named, such as most elements' outer s, or in no orbital, as between the atoms. Most metals' empty p shells aren't projected on, so their neighbours' counts and shares take in part of that weight.", "The empty d shell of Ca is projected on for the shares, and not for the counts.", "The d shell of Ca is wide enough to take in part of the neighbours' states, so its weight at the Fermi level can be too high.", "These states are calculated without spin–orbit coupling, which would split Sn 5p."], "values": {"filled_shells": {"Ag 4d": {"electrons_per_atom": 9.7, "centre_eV": -5.29, "lower_mark_eV": -5.9, "upper_mark_eV": -4.6}, "Ga 4s": {"electrons_per_atom": 1.3, "centre_eV": -6.09, "lower_mark_eV": -9.0, "upper_mark_eV": -1.6}, "Ga 4p": {"electrons_per_atom": 2.5, "centre_eV": -2.88, "lower_mark_eV": -7.4, "upper_mark_eV": -0.6}, "Sn 5s": {"electrons_per_atom": 1.5, "centre_eV": -7.38, "lower_mark_eV": -9.1, "upper_mark_eV": -3.4}, "Sn 5p": {"electrons_per_atom": 3.4, "centre_eV": -2.18, "lower_mark_eV": -5.5, "upper_mark_eV": -0.7}}, "states_at_the_fermi_level_per_eV_per_atom": 0.22, "mean_states_per_eV_per_atom_in_ranges_from_the_fermi_level": {"−1.5 to 0 eV": 0.46, "−0.3 to 0 eV": 0.25, "0 to 0.3 eV": 0.21, "0 to 1.5 eV": 0.34}, "shares_at_the_fermi_level_percent": {"Ga 4p": 30, "Ca 3d": 26, "Sn 5p": 22, "Ga 4s": 11, "Sn 5s": 2, "Ag 4d": 2, "the rest": 6}, "states_at_the_fermi_level_per_eV_per_atom_of_its_element": {"Ca 3d": 0.17, "Ag 4d": 0.042, "Ga 4s": 0.069, "Ga 4p": 0.2, "Sn 5s": 0.021, "Sn 5p": 0.21}}, "structure": {"cell": {"a": 7.315, "c": 4.552}, "sites": [["Ca", "3f", 0.4135, 0, 0], ["Ag", "1a", 0, 0, 0], ["Ga", "3g", 0.77, 0, 0.5], ["Sn", "2d", "1/3", "2/3", 0.5]], "relaxed_in": "r²SCAN", "starting_structure": "a guess, made by putting other elements into a known structure and scaling its cell"}, "ground_state": {"method": "r²SCAN", "program": "our DFT code", "energy_above_hull_meV_per_atom": 81, "magnetic_order": "none"}, "notes_on_the_results": {"notes": ["Within 1.5 eV of the Fermi level the density of states, per eV and atom and averaged over about 0.1 eV, is highest (0.72) at −0.90 eV. It stays above half of that from −2.78 to −0.43 eV, which reaches beyond those 1.5 eV. Within 1.5 eV of the Fermi level it is lowest (0.20) at +0.10 eV."]}, "run_times": {"this_property": ["Our DFT code, r²SCAN single point with density of states, 2 runs (9 atoms, 288 k-points, 1,815-point k-mesh for the density of states): 24 to 25 s each on 16 vCPUs (AMD EPYC).", "Of these, the runs added for the analysis of the shells (methods run: r²SCAN) used 6.4 vCPU-minutes.", "Of these, the runs added for the analysis of the Fermi level (methods run: r²SCAN) used 6.7 vCPU-minutes.", "A calculation may also rest on runs that weren't added for it."]}}